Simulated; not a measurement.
{"property": "nucleation of a metal on a surface: a small cluster, flat against heaped", "metal": "W", "atoms": 5, "substrate": "bare RuAl(110)", "series": ["W clusters on bare RuAl(110), by the number of atoms", "Clusters of 5 atoms on bare RuAl(110), by the metal", "Clusters of 5 W atoms, by the substrate"], "slab": "The slab was cut from the bulk crystal, with 4 atomic layers. The lowest 2 are held at the bulk's places. Its cell has 64 atoms. In r²SCAN+rVV10 this slab is slightly lower with weak magnetic moments, which may be an artefact of the functional.", "method": "Plane-wave PAW DFT, with a dipole correction, a 3×3 k-mesh and 0.15 eV of Gaussian smearing, from which the energies are extrapolated to none. PBEsol (cutoff 420 eV) chose the structures. r²SCAN+rVV10 (450 eV) and RPBE (420 eV) relaxed those again wherever they give a value, with no wider search. All are on r²SCAN+rVV10's lattice. In the DFT code each final energy had a search for lower electronic states with collinear spins, which doesn't try every magnetic order. There is no spin–orbit, zero-point or thermal term, and no vibrations were calculated. The free atom is in each method's lowest state, which needn't be the real atom's.", "search": "The learned potentials PET-MAD-S v1.6.0 and PET-OMat-S v1.0.0 (with D3) and a third one relaxed 470 random, grown and altered starts, and any that split or came within 4.3 Å of its periodic image was dropped. PBEsol at 420 eV on a 2×2 k-mesh shifted off Γ began to relax 19 of their low structures, and went on with 4, of which 3 had the full settings. A potential also chose some of the relaxations' steps, but every structure here ends on DFT's own forces (at most 0.06 eV/Å, or 0.08 in the other relaxed methods).", "definitions": "A cluster is heaped if an atom sits on top of others, or stands over 1.2 Å above one and clearly further from the slab, so an upright one counts. Any other is called flat, and can be tilted, puckered or even three-dimensional. Either may be a saddle. One under which a bond of the slab has parted counts apart, as reacted. Reactions, alloying and defects weren't searched for. But for their difference, the energies are of the lower of flat and heaped, and a positive binding is a gain.", "known_errors": "This method missed our own marks against measurements. In r²SCAN+rVV10, dimers' binding on metals had a median error of 47% (0.09 eV; always guessing the measured median gives 34%), too strong in 6 of 14, with the right sign in 10 of 11 changes over 0.1 eV. Lone atoms' binding, nearly all on metals, had a median error of 26% (0.53 eV; always guessing the measured median gives 15%), too strong in 21 of 26, with the right sign in 48 of 62 changes over 0.1 eV. Whether the flat cluster of six is the lower gave the observed wetting in 50 of 59 pairs, and wrongly said 'wets' in 9 and 'does not wet' in 0, while guessing that metals alone are wetted gets 50. No nitride, silica or passivated face was among these. A search of twice the effort from another seed, on 25 random pairs of this sort, ended over 0.1 eV lower for 8 of 129 structures and as much higher for 1 (by at most 1.2 eV, or 11% of that one's binding against free atoms). It found 6 forms that the first hadn't, and missed 3. With a denser mesh (and a metal one layer thicker) or a wider sheet, the binding per atom of 12 clusters of four against free atoms moved by at most 0.09 eV (2%). Heaped less flat moved by at most 0.11 eV (10% of its mean size), but for one case whose new search missed the lowest heap, by 2.0 eV.", "doubts": ["Some of these results are doubtful; see the notes after them."], "energies_eV": {"heaped less flat, for the whole cluster (positive if flat is lower)": {"PBEsol": -0.52, "r²SCAN+rVV10": -0.32, "RPBE": -0.53}, "binding per atom, against lone adatoms": {"PBEsol": 0.45, "r²SCAN+rVV10": 0.48, "RPBE": 0.53}, "binding of the last atom, against a lone adatom": {"PBEsol": 1.21, "r²SCAN+rVV10": 1.25, "RPBE": 1.28}, "energy per atom over the bulk metal": {"PBEsol": 1.5, "r²SCAN+rVV10": 1.62, "RPBE": 1.42}, "binding per atom, against free atoms": {"PBEsol": 7.64, "r²SCAN+rVV10": 6.73, "RPBE": 6.24}, "binding against two clusters, of 3 and 2 atoms": {"PBEsol": 1.58, "r²SCAN+rVV10": 1.51, "RPBE": 1.51}}, "agreement_on_the_sign": {"heaped less flat, for the whole cluster (positive if flat is lower)": "all 3 methods agree", "binding per atom, against lone adatoms": "all 3 methods agree"}, "structures_in_PBEsol": {"surface_cell_ang": [[11.91, 0.0], [-5.95, 8.42]], "flat": {"shape": "planar", "raised_atoms": 0, "distances_between_neighbours_ang": [2.4, 2.4, 2.42, 2.42, 2.99, 2.99, 3.16], "each_atom's_nearest_in_the_slab_ang": ["Ru 2.65, Ru 2.65, Al 2.81", "Al 2.60, Ru 2.61, Al 2.68", "Al 2.60, Ru 2.60, Al 2.68", "Ru 2.41, Ru 2.42, Al 2.71", "Ru 2.41, Ru 2.42, Al 2.71"], "heights_over_the_clean_slab's_highest_atom_but_H_ang": [2.16, 1.98, 1.98, 1.92, 1.92], "largest_move_of_a_slab_atom_but_H_ang": 0.2, "bader_charge_e": -0.31, "atoms'_Hirshfeld_moments_muB": [0.0, 0.0, 0.0, 0.0, 0.0], "moment_of_the_cell_muB": 0.0, "work_function_eV": 4.05, "binding_within_the_cluster_lifted_off_and_frozen_eV": 18.85, "binding_of_that_frozen_cluster_to_the_slab_eV": 18.85, "distance_to_its_periodic_image_ang": 6.0, "atoms_from_its_middle_ang": ["W 0.00 0.67 0.17", "W 1.58 -1.14 -0.01", "W -1.58 -1.15 -0.01", "W -2.98 0.80 -0.07", "W 2.98 0.81 -0.07"], "nearest_slab_atoms_ang": ["Ru 1.51 1.19 -1.94", "Ru -1.51 1.19 -1.94", "Ru -4.48 1.19 -1.93", "Ru 4.48 1.19 -1.93", "Al -3.13 -0.98 -2.10", "Ru -1.48 -2.93 -1.91", "Al 3.13 -0.98 -2.10", "Ru 1.48 -2.93 -1.91", "Al 0.00 -0.88 -2.17", "Al 3.01 3.35 -1.93", "Al -3.01 3.35 -1.93", "Al 0.00 3.27 -1.97"]}, "heaped": {"shape": "three-dimensional", "raised_atoms": 1, "distances_between_neighbours_ang": [2.49, 2.49, 2.49, 2.49, 2.63, 2.63, 2.93, 2.93], "each_atom's_nearest_in_the_slab_ang": ["Ru 3.96", "Ru 2.48, Ru 2.51, Al 2.55", "Ru 2.48, Ru 2.51, Al 2.55", "Ru 2.48, Ru 2.51, Al 2.55", "Ru 2.48, Ru 2.51, Al 2.55"], "heights_over_the_clean_slab's_highest_atom_but_H_ang": [3.42, 1.9, 1.9, 1.9, 1.9], "largest_move_of_a_slab_atom_but_H_ang": 0.28, "bader_charge_e": 0.13, "atoms'_Hirshfeld_moments_muB": [0.0, 0.0, 0.0, 0.0, 0.0], "moment_of_the_cell_muB": 0.0, "work_function_eV": 4.12, "binding_within_the_cluster_lifted_off_and_frozen_eV": 20.59, "binding_of_that_frozen_cluster_to_the_slab_eV": 17.62, "distance_to_its_periodic_image_ang": 6.5, "atoms_from_its_middle_ang": ["W 0.00 0.00 1.22", "W -1.47 1.32 -0.30", "W -1.47 -1.32 -0.30", "W 1.47 -1.32 -0.30", "W 1.47 1.32 -0.30"], "nearest_slab_atoms_ang": ["Ru 0.00 -2.10 -2.15", "Ru 0.00 2.10 -2.15", "Ru 2.98 2.11 -2.14", "Ru -2.98 -2.11 -2.14", "Ru 2.99 -2.11 -2.14", "Ru -2.98 2.11 -2.14", "Al 1.51 0.00 -2.49", "Al -1.51 0.00 -2.49"]}}, "lone_adatom": {"binding_against_the_free_atom_eV": {"PBEsol": 7.19, "r²SCAN+rVV10": 6.25, "RPBE": 5.7}, "in_PBEsol": {"each_atom's_nearest_in_the_slab_ang": ["Ru 2.26, Ru 2.26"], "heights_over_the_clean_slab's_highest_atom_but_H_ang": [1.64], "largest_move_of_a_slab_atom_but_H_ang": 0.13, "bader_charge_e": -0.17, "atoms'_Hirshfeld_moments_muB": [0.0], "moment_of_the_cell_muB": 0.0, "work_function_eV": 4.24}}, "free_atom's_unpaired_electrons": {"PBEsol": 6.0, "r²SCAN+rVV10": 6.0, "RPBE": 6.0}, "bulk_metal_cohesive_energy_eV": {"PBEsol": 9.14, "r²SCAN+rVV10": 8.35, "RPBE": 7.65}, "clean_slab_in_PBEsol": {"work_function_eV": 4.78}, "other_runs": "Those of the lone adatom, the clean slab and the other references are in this pair's record of two atoms, and each smaller cluster's in its own.", "notes_on_the_results": {"doubts": ["The program questioned the state or energy of the lone adatom in r²SCAN+rVV10 (unconfirmed_state) and the clean slab in r²SCAN+rVV10 (lower_energy_magnetic_state).", "The clean slab is magnetic in r²SCAN+rVV10, which may be an artefact, and the energies there include whatever of that magnetism the metal quenches."]}, "run_times": ["relaxations with a learned potential, and not DFT, 5 runs (69 atoms): 1 to 15 s each on one shared H100.", "search for a cluster's structures on the learned potential PET-MAD-S v1.6.0 (69 atoms): 311 s on 8 vCPUs (AMD EPYC).", "search for a cluster's structures on the learned potential PET-OMat-S v1.0.0 (69 atoms): 202 s on 8 vCPUs (Intel Xeon).", "PBEsol points of a first look at a cluster, in the DFT code, 12 runs (69 atoms): 70 to 252 s each on 8 vCPUs (AMD EPYC, AMD EPYC 9755, Intel Xeon).", "PBEsol points of a first look at a cluster (first steps chosen on PET-MAD-S v1.6.0, corrected to them), in the DFT code, 3 runs (69 atoms): 118 to 170 s each on 8 vCPUs (AMD EPYC 9755).", "PBEsol points of a first look at a cluster (first steps chosen on PET-OMat-S v1.0.0, corrected to them), in the DFT code, 4 runs (69 atoms): 126 to 165 s each on 8 vCPUs (AMD EPYC 9755, Intel Xeon).", "PBEsol points that relax a cluster, with the search for lower states (first steps chosen on PET-OMat-S v1.0.0, corrected to them), in the DFT code (69 atoms): 409 s on 16 vCPUs (Intel Xeon).", "PBEsol points that relax a cluster, with the search for lower states, in the DFT code (69 atoms): 268 s on 16 vCPUs (AMD EPYC).", "PBEsol points that relax a cluster, with the search for lower states (first steps chosen on PET-MAD-S v1.6.0, corrected to them), in the DFT code (69 atoms): 344 s on 16 vCPUs (Intel Xeon).", "r²SCAN+rVV10 points that relax a cluster, with the search for lower states (first steps chosen on PET-OMat-S v1.0.0, corrected to them), in the DFT code (69 atoms): 1,343 s on 16 vCPUs (Intel Xeon).", "RPBE points that relax a cluster, with the search for lower states (first steps chosen on PET-OMat-S v1.0.0, corrected to them), in the DFT code (69 atoms): 297 s on 16 vCPUs (AMD EPYC).", "PBEsol single points of a cluster lifted off its slab, with the search for lower states, in the DFT code, 2 runs (5 atoms): 65 to 75 s each on 8 vCPUs (AMD EPYC, Intel Xeon).", "r²SCAN+rVV10 points that relax a cluster, with the search for lower states (first steps chosen on PET-MAD-S v1.6.0, corrected to them), in the DFT code (69 atoms): 685 s on 16 vCPUs (AMD EPYC).", "RPBE points that relax a cluster, with the search for lower states (first steps chosen on PET-MAD-S v1.6.0, corrected to them), in the DFT code (69 atoms): 191 s on 16 vCPUs (AMD EPYC)."]}